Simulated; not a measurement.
{"formula": "BaSbF7", "space_group": "P-1", "property": "phonon spectrum", "method": {"name": "harmonic phonons by finite displacements in r²SCAN", "program": "The DFT code for the forces and phonopy 4.13 for the interpolation, with our own scripts for the force constants and sums", "known_error": "In our tests of r²SCAN on insulators without moments, the highest optical frequency at Γ, without any longitudinal shift, was typically 1.3% from the measured one (91 crystals) and the entropy at 298 K 1.2% (62), with nine in ten within about 6 and 4%, but one soft polar mode was 30% too low."}, "notes": ["The force constants are from frozen waves at 8 distinct wavevectors, on a superlattice that is at least 9 Å across.", "The LO–TO splitting is from Born charges and ε∞ found by perturbation theory with r²SCAN.", "The optical frequencies at Γ are without the shift of the longitudinal modes.", "On a superlattice under 10 Å across the displacements may be off by 5% or more, since it has few of the long waves on which they rest.", "The sums over the modes are given whether or not the crystal survives to each temperature, and leave out anharmonicity and thermal expansion.", "An instability between the calculated wavevectors could be missed, as could a weak one to a uniform strain.", "The Debye temperature is that of a Debye spectrum with the same mean frequency, and can lie far from the usual one, which rests on the sound waves.", "The dispersion's lines are in the reciprocal axes of the conventional cell, and run from Γ up to the wave that doubles the primitive cell. A point with * is interpolated, which is least sure for the lowest branches, and can make a real mode imaginary. At ζ = 0 the longitudinal modes have their shift for that direction. On a superlattice under 10 Å across, a low mode with * can be off by half or more, as one was in our test of HfVGe.", "Wavevectors q are in the reciprocal axes of the conventional cell.", "The values leave out spin–orbit coupling.", "The remaining notes are on the crystal's structure and ground state.", "The gap of a halide in r²SCAN is typically 25 to 35% too narrow, by our tests."], "structure": {"cell": {"a": 4.814, "b": 7.635, "c": 7.823, "alpha": 107.24, "beta": 102.82, "gamma": 90.29}, "sites": [["Ba", "2i", 0.1641, 0.3441, 0.2804], ["Sb", "2i", 0.3541, 0.1822, 0.7834], ["F", "2i", 0.0667, 0.0553, 0.8434], ["F", "2i", 0.1143, 0.1814, 0.5569], ["F", "2i", 0.2111, 0.4054, 0.9062], ["F", "2i", 0.2892, 0.5657, 0.6055], ["F", "2i", 0.3516, 0.6897, 0.2654], ["F", "2i", 0.4107, 0.8027, 0.9815], ["F", "2i", 0.4892, 0.9537, 0.6758]], "relaxed_in": "r²SCAN", "starting_structure": "a guess, made by putting other elements into another crystal's structure, and relaxing or resizing it with learned potentials"}, "values": {"has_imaginary_modes": false, "highest_frequency_cm-1": 691, "optical_frequencies_at_gamma_cm-1": [49, 52, 61, 63, 73, 77, 79, 84, 96, 101, 106, 111, 114, 114, 124, 138, 153, 188, 189, 193, 196, 203, 206, 228, 252, 255, 256, 260, 262, 265, 271, 283, 285, 292, 297, 298, 300, 306, 309, 551, 556, 557, 568, 622, 626, 634, 636, 642, 650, 653, 656], "highest_longitudinal_frequency_at_gamma_cm-1": 691, "frequencies_at_zone_boundary_cm-1": {"q = (0, 0, 1/2)": [32, 35, 41, 43, 54, 56, 61, 65, 67, 84, 90, 94, 103, 108, 110, 112, 120, 129, 138, 158, 184, 190, 192, 196, 203, 206, 228, 253, 255, 258, 260, 264, 274, 278, 282, 285, 293, 299, 301, 301, 314, 330, 549, 558, 560, 561, 625, 625, 636, 638, 643, 653, 668, 673], "q = (0, 1/2, 0)": [33, 34, 37, 52, 52, 66, 67, 73, 78, 80, 83, 92, 99, 104, 111, 114, 119, 124, 133, 174, 184, 187, 196, 199, 201, 206, 228, 251, 258, 259, 261, 266, 277, 282, 285, 285, 289, 297, 301, 303, 307, 320, 553, 556, 558, 565, 623, 626, 634, 637, 647, 650, 661, 684], "q = (0, 1/2, 1/2)": [35, 38, 43, 45, 51, 62, 64, 72, 74, 82, 89, 95, 97, 105, 112, 113, 121, 131, 141, 175, 185, 189, 189, 193, 204, 207, 229, 252, 256, 258, 261, 272, 272, 273, 282, 287, 290, 292, 300, 303, 309, 320, 552, 555, 558, 560, 622, 625, 633, 637, 642, 646, 671, 690], "q = (1/2, 0, 0)": [41, 56, 57, 60, 68, 71, 75, 77, 79, 82, 91, 92, 99, 105, 121, 132, 133, 137, 146, 147, 174, 175, 186, 194, 194, 205, 224, 227, 261, 264, 265, 268, 272, 281, 291, 293, 295, 300, 301, 304, 327, 331, 550, 561, 563, 571, 626, 627, 637, 638, 643, 644, 657, 673], "q = (1/2, 1/2, 1/2)": [49, 51, 56, 62, 66, 68, 72, 76, 80, 83, 97, 97, 102, 103, 126, 128, 130, 134, 146, 149, 173, 176, 185, 190, 195, 196, 230, 230, 261, 265, 265, 268, 279, 284, 288, 292, 293, 294, 304, 305, 326, 330, 551, 559, 572, 578, 626, 627, 635, 638, 645, 648, 657, 657], "q = (1/2, 0, 1/2)": [50, 50, 57, 60, 64, 69, 71, 74, 81, 86, 90, 94, 94, 112, 123, 128, 133, 142, 146, 148, 173, 177, 188, 188, 200, 200, 226, 230, 260, 263, 266, 269, 275, 281, 284, 294, 294, 297, 303, 303, 325, 335, 553, 561, 563, 572, 624, 628, 636, 640, 641, 647, 655, 672], "q = (1/2, 1/2, 0)": [53, 55, 58, 58, 62, 65, 66, 77, 81, 82, 94, 98, 100, 105, 124, 129, 132, 137, 146, 146, 171, 177, 183, 194, 195, 199, 226, 229, 259, 264, 265, 267, 280, 282, 291, 293, 295, 295, 304, 307, 324, 331, 553, 559, 569, 572, 625, 627, 635, 641, 646, 647, 658, 659]}, "dispersion_cm-1": {"(ζ, 0, 0)": {"ζ = 0": [0, 0, 0, 52, 57, 61, 70, 74, 77, 79, 84, 96, 101, 106, 111, 114, 115, 124, 138, 153, 188, 189, 193, 197, 203, 206, 243, 255, 255, 259, 262, 262, 271, 283, 285, 292, 297, 297, 300, 306, 309, 324, 551, 556, 557, 570, 623, 626, 636, 641, 649, 653, 656, 675], "ζ = 1/4*": [26, 34, 54, 58, 62, 66, 71, 77, 78, 84, 94, 97, 103, 106, 109, 117, 120, 127, 140, 151, 184, 187, 189, 193, 198, 202, 230, 245, 258, 262, 263, 268, 273, 278, 287, 294, 295, 299, 301, 304, 321, 326, 550, 558, 563, 567, 624, 628, 638, 641, 645, 647, 656, 674], "ζ = 1/2": [41, 56, 57, 60, 68, 71, 75, 77, 79, 82, 91, 92, 99, 105, 121, 132, 133, 137, 146, 147, 174, 175, 186, 194, 194, 205, 224, 227, 261, 264, 265, 268, 272, 281, 291, 293, 295, 300, 301, 304, 327, 331, 550, 561, 563, 571, 626, 627, 637, 638, 643, 644, 657, 673]}, "(0, ζ, 0)": {"ζ = 0": [0, 0, 0, 50, 52, 61, 68, 74, 77, 79, 84, 101, 101, 111, 112, 115, 117, 124, 138, 169, 188, 189, 193, 196, 203, 207, 228, 252, 255, 256, 262, 265, 271, 282, 285, 292, 297, 298, 300, 301, 306, 318, 552, 556, 557, 569, 623, 626, 635, 636, 646, 653, 656, 685], "ζ = 1/4*": [19, 21, 36, 47, 55, 60, 66, 75, 78, 79, 83, 98, 101, 110, 111, 114, 117, 124, 135, 171, 186, 188, 194, 198, 202, 207, 228, 251, 256, 257, 261, 265, 273, 282, 286, 288, 293, 297, 300, 302, 307, 319, 553, 556, 557, 567, 623, 626, 635, 637, 645, 653, 657, 684], "ζ = 1/2": [33, 34, 37, 52, 52, 66, 67, 73, 78, 80, 83, 92, 99, 104, 111, 114, 119, 124, 133, 174, 184, 187, 196, 199, 201, 206, 228, 251, 258, 259, 261, 266, 277, 282, 285, 285, 289, 297, 301, 303, 307, 320, 553, 556, 558, 565, 623, 626, 634, 637, 647, 650, 661, 684]}, "(0, 0, ζ)": {"ζ = 0": [0, 0, 0, 49, 52, 61, 70, 77, 79, 84, 84, 97, 101, 108, 111, 114, 115, 124, 138, 157, 189, 189, 193, 196, 203, 206, 228, 254, 255, 256, 262, 263, 271, 278, 285, 292, 297, 298, 300, 306, 308, 330, 551, 556, 557, 568, 625, 626, 636, 639, 646, 653, 656, 679], "ζ = 1/4*": [19, 21, 34, 47, 50, 57, 62, 70, 79, 83, 86, 96, 102, 107, 110, 112, 119, 127, 138, 157, 186, 189, 194, 196, 203, 206, 228, 254, 254, 257, 261, 264, 273, 277, 284, 289, 294, 299, 300, 303, 312, 330, 550, 557, 558, 566, 625, 626, 636, 639, 644, 653, 661, 677], "ζ = 1/2": [32, 35, 41, 43, 54, 56, 61, 65, 67, 84, 90, 94, 103, 108, 110, 112, 120, 129, 138, 158, 184, 190, 192, 196, 203, 206, 228, 253, 255, 258, 260, 264, 274, 278, 282, 285, 293, 299, 301, 301, 314, 330, 549, 558, 560, 561, 625, 625, 636, 638, 643, 653, 668, 673]}}, "density_of_states": {"bin_width_cm-1": 40, "percent_of_modes": [2, 15, 13, 7, 10, 4, 11, 13, 2, 0, 0, 0, 0, 4, 3, 7, 8, 0]}, "mean_frequency_cm-1": 275, "mean_frequency_by_element_cm-1": {"Ba": 93, "Sb": 246, "F": 305}, "debye_temperature_of_the_mean_frequency_K": 527, "widest_gap_cm-1": 214, "branch_groups": [{"branches": 26, "range_cm-1": [0, 212], "kinetic_energy_percent": {"F": 65, "Ba": 22, "Sb": 13}}, {"branches": 16, "range_cm-1": [222, 335], "kinetic_energy_percent": {"F": 90}}, {"branches": 4, "range_cm-1": [549, 578], "kinetic_energy_percent": {"F": 99}}, {"branches": 8, "range_cm-1": [622, 691], "kinetic_energy_percent": {"F": 84, "Sb": 16}}], "zero_point_energy_meV_per_atom": 51.1, "vibrational_free_energy_meV_per_atom": {"50 K": 50, "100 K": 47, "200 K": 31, "298 K": 7, "600 K": -107, "1000 K": -315}, "vibrational_entropy_J_per_K_mol_atoms": {"50 K": 3.6, "100 K": 9.7, "200 K": 20.0, "298 K": 27.8, "600 K": 43.5, "1000 K": 55.8}, "isochoric_heat_capacity_J_per_K_mol_atoms": {"50 K": 6.0, "100 K": 11.8, "200 K": 17.9, "298 K": 20.8, "600 K": 23.7, "1000 K": 24.5}, "isochoric_specific_heat_at_298_K_J_per_g_K": 0.477, "mean_on_site_force_constant_N_per_m": {"Ba": 91, "Sb": 817, "F": 147}, "rms_displacement_along_one_axis_at_298_K_Å": {"Ba": 0.114, "Sb": 0.105, "F": 0.148}, "rms_displacement_along_one_axis_at_0_K_Å": {"Ba": 0.041, "Sb": 0.037, "F": 0.07}, "rms_displacement_by_axis_at_298_K_Å": {"Ba": {"a": 0.104, "b": 0.121, "c": 0.118}, "Sb": {"a": 0.103, "b": 0.106, "c": 0.106}, "F": {"a": 0.142, "b": 0.147, "c": 0.155}}}, "ground_state": {"method": "r²SCAN", "program": "dft", "energy_above_hull_meV_per_atom": 0, "magnetic_order": "none"}, "notes_on_the_results": {"notes": ["The zone's boundary is listed only where a wave doubles the cell. The softest mode there has 61% of its kinetic energy on Ba, 23% on F and 16% on Sb, and moves the atoms mostly along a."]}, "run_times": {"this_property": ["r²SCAN single point, 55 runs (18 atoms, 48 k-points): 16 to 25 s each on 4 vCPUs (AMD EPYC), summing to 20 min.", "r²SCAN single point, 189 runs (36 atoms, 24 k-points): 7 to 33 s each on 16 vCPUs, summing to 48 min.", "r²SCAN DFPT permittivity and Born charges with their ground state (18 atoms, 45 k-points, further k-points of its own for the field's response): 33 s on 16 vCPUs (AMD EPYC).", "phonopy, phonon spectrum and thermal properties from given force constants (18 atoms): 7 s on 4 vCPUs (AMD EPYC).", "phonopy, phonon density of states from given force constants (18 atoms): 3 s on 4 vCPUs (AMD EPYC).", "phonopy, phonon dispersion from given force constants (18 atoms): 2 s on 4 vCPUs (AMD EPYC).", "Together these used 14 vCPU-hours."]}}